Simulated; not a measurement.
{"material": "F-43m ScPtSb(100) on Fm-3m MgO(100)", "family": "junctions of semiconductors and insulators", "design": {"substrate": "MgO", "film": "ScPtSb", "fit": 1}, "method": "One abrupt interface between two stoichiometric slabs in vacuum, at 0 K, with the film strained to the substrate. Indices are on the axes of each space group's standard setting. Each crystal was relaxed beforehand in r²SCAN+rVV10 in VASP. The learned potential PET-MAD ranked its faces and endings, and with D3 chose the arrangement, and but for magnetic metals and some other magnets set the film's thinning and inner displacements and each slab's far face, which DFT holds as they are. r²SCAN+rVV10 in our DFT code (PAW, 480 eV, dipole correction) relaxed up to 6 Å on each side of the interface, and the same atoms of each slab alone, for up to three pairs of endings. The values are those of the pair with the highest work of separation less the cost of its two cuts, which is the potential's less what the bare slabs gain in DFT. Band edges are those of the unstrained bulk crystals in HSE06, plus any spin–orbit shift from r²SCAN in VASP, lined up by the atoms' potentials in each slab's middle, and followed to the interface along any field there.", "check_against_measurements": {"summary": "The valence offsets were compared with published measurements on 103 pairs, whatever face was measured, and the conduction offsets on 40, many of them derived from measured gaps. They were 0.91 and 0.93 eV off (root mean square). Half of the valence offsets were within 0.38 eV, but 19 missed by over 1 eV, and the worst by 3.9 eV. Sorted afterwards, those with a face that is said to be made neutral by a partly filled plane, or with a warning of a field, did no better than predicting no change, and those with a gap of over 6 eV were about 1.2 eV off. The work and the dipole are unchecked. About a fifth of the library was added after this comparison: most of its magnets, ordered alloys and semimetals, every crystal of over 24 atoms, and those with Pr, Nd or a noble gas.", "properties": {"valence offset": {"bar": "missed, with a mean error in a change of 0.92 eV, against a bar of 0.35 and 1.76 for predicting no change", "least_change_taken_as_resolved": "0.95 eV"}, "conduction offset": {"bar": "missed, with a mean error in a change of 0.70 eV, against a bar of 0.35 and 1.42 for predicting no change", "least_change_taken_as_resolved": "0.95 eV"}}}, "known_limit": "Our DFT code often warns that a k-mesh, which is shifted off Γ, lacks the crystal's symmetry. For 107 bulk crystals with that warning, the HSE06 gaps were within 0.1 eV of VASP's. Its effect on the slabs is untested.", "warnings": ["Nothing tests how far the two crystals would react in time, or whether this interface could be grown. Other faces, endings or oxygen contents can give very different values."], "caution": "Some of these results are doubtful; see the notes after them.", "substrate": {"formula": "MgO", "space_group": "Fm-3m", "lattice_lengths_A": [4.185, 4.185, 4.185], "face": "(100)", "cells_in_the_ending": 1, "outer_planes_before_relaxing": "MgO, MgO at 2.1 Å", "on_the_relaxed_bare_face": "each element's outermost atom lies at a depth of 0.0 Å for O and 0.0 Å for Mg", "hse06_gap_eV": 6.69, "r2scan_rvv10_gap_without_spin_orbit_coupling_eV": 5.78, "spin_orbit_coupling_included": false, "bare_ionisation_energy_eV": 6.3, "bare_electron_affinity_eV": -0.39}, "film": {"formula": "ScPtSb", "space_group": "F-43m", "lattice_lengths_A": [6.338, 6.338, 6.338], "face": "(100)", "cells_in_the_ending": 2, "outer_planes_before_relaxing": "Pt, Sc₂Sb₂ at 1.6 Å", "on_the_relaxed_bare_face": "each element's outermost atom lies at a depth of 0.0 Å for Pt, 1.0 Å for Sb and 1.2 Å for Sc", "note": "The lattice lengths are the unstrained crystal's, and the bare levels the strained film's.", "hse06_gap_eV": 0.78, "r2scan_rvv10_gap_without_spin_orbit_coupling_eV": 0.75, "spin_orbit_coupling_included": true, "bare_ionisation_energy_eV": 3.97, "bare_electron_affinity_eV": 3.2}, "fit": "4 cells of ScPtSb(100) on 9 of MgO(100), with [01-1] along [011], in 78.8 Å² and 246 atoms; the film is strained by −1.0% and −1.0% in the plane and +1.1% along its normal", "values": {"valence_offset_eV": 3.28, "conduction_offset_eV": -2.64, "work_of_separation_J_per_m2": 0.6, "shortest_distance_across_A": 2.29, "interface_dipole_eV": 0.95, "alignment": "straddling (type I), with the lower conduction edge in ScPtSb and the higher valence edge in ScPtSb"}, "standard_errors": {}, "definitions": {"valence_offset_eV": "The film's valence edge less the substrate's.", "conduction_offset_eV": "The film's conduction edge less the substrate's.", "work_of_separation_J_per_m2": "The energy to part the interface into two relaxed slabs, with the film still strained.", "shortest_distance_across_A": "The shortest distance between an atom of the substrate and one of the film.", "interface_dipole_eV": "How far joining raises the film's levels against the substrate's, from where a common vacuum level puts them."}, "search": ["the learned potential PET-MAD, with D3's dispersion, relaxed 32 placings, and has a work of separation of 0.73 J/m² for this one", "MgO ends, before relaxing and in one cell of its face, in MgO, MgO at 2.1 Å", "ScPtSb(100) is made neutral by a partly filled outer plane, and ends, before relaxing and in 2 cells of its face, in Pt, Sc₂Sb₂ at 1.6 Å"], "other_endings": [], "bonding": "shortest distance across 2.29 Å (Pt–O, the film's atom first); contacts within 1.17 times their covalent radii and 0.7 Å of both atoms' shortest: Pt–O 1.3 per nm² at 2.29 Å, Pt–Mg 5.1 per nm² at 2.67–3.22 Å", "structure": {"cell_A": [[8.877, 0.0, 0.0], [0.0, 8.877, 0.0], [0.0, 0.0, 53.76]], "symbols": "Mg O Mg O Mg O Mg O Mg O Mg O Mg O Mg O Mg O Mg O Mg O Mg O Mg O Mg O Mg O Mg O Mg O Mg O Mg O Mg O Mg O Mg O Mg O Mg O Mg O Mg O Mg O Mg O Mg O Mg O Mg O Mg O Mg O Mg O Mg O Mg O Mg O Mg O Mg O Mg O Mg O Mg O Mg O Mg O Mg O Mg O Mg O Mg O Mg O Mg O Mg O Mg O Mg O Mg O Mg O Mg O Mg O Mg O Mg O Mg O Mg O Mg O Mg O Mg O Mg O Mg O Mg O Mg O Mg O Mg O Mg O Mg O Mg O Mg O Mg O Mg O Mg O Mg O Mg O Mg O Mg O Pt Sc Sb Sc Sb Pt Pt Sc Sb Sc Sb Pt Pt Sc Sb Sc Sb Pt Pt Sc Sb Sc Sb Pt Pt Sc Sb Sc Sb Pt Pt Sc Sb Sc Sb Pt Pt Sc Sb Sc Sb Pt Pt Sc Sb Sc Sb Pt Pt Sc Sb Sc Sb Pt Pt Sc Sb Sc Sb Pt Pt Sc Sb Sc Sb Pt Pt Sc Sb Sc Sb Pt Pt Sc Sb Sc Sb Pt Pt Sc Sb Sc Sb Pt", "substrate_atoms": 162, "positions_from_the_learned_potential_A": [[8.87, 8.88, 6.54], [1.48, 1.48, 6.53], [1.48, 1.48, 8.63], [8.87, 8.88, 8.65], [2.96, 2.96, 10.73], [1.48, 1.48, 10.74], [1.48, 1.48, 12.83], [0.0, 2.96, 12.83], [0.0, 0.0, 14.92], [1.48, 1.48, 14.92], [1.48, 1.48, 17.01], [2.96, 0.0, 17.01], [0.01, 0.0, 19.11], [1.49, 1.48, 19.09], [1.49, 1.49, 21.22], [0.01, 0.0, 21.16], [8.87, 8.86, 23.26], [1.47, 1.45, 23.3], [8.87, 2.96, 6.54], [1.48, 4.44, 6.53], [1.48, 4.44, 8.63], [8.87, 2.96, 8.65], [2.96, 5.92, 10.73], [1.48, 4.44, 10.74], [1.48, 4.44, 12.83], [0.0, 5.92, 12.83], [0.0, 2.96, 14.92], [1.48, 4.44, 14.92], [1.48, 4.44, 17.01], [2.96, 2.96, 17.01], [0.01, 2.96, 19.11], [1.49, 4.44, 19.09], [1.49, 4.43, 21.22], [0.01, 2.96, 21.18], [8.83, 2.96, 23.29], [1.47, 4.47, 23.3], [8.87, 5.92, 6.54], [1.48, 7.4, 6.53], [1.48, 7.4, 8.63], [8.87, 5.92, 8.65], [2.96, 8.88, 10.73], [1.48, 7.4, 10.74], [1.48, 7.4, 12.83], [0.0, 8.88, 12.83], [0.0, 5.92, 14.92], [1.48, 7.4, 14.92], [1.48, 7.4, 17.01], [2.96, 5.92, 17.01], [0.01, 5.91, 19.11], [1.49, 7.4, 19.09], [1.49, 7.4, 21.2], [0.01, 5.91, 21.16], [8.87, 5.93, 23.27], [1.48, 7.4, 23.27], [2.96, 8.88, 6.54], [4.44, 1.48, 6.53], [4.44, 1.48, 8.63], [2.96, 8.88, 8.65], [5.92, 2.96, 10.73], [4.44, 1.48, 10.74], [4.44, 1.48, 12.83], [2.96, 2.96, 12.83], [2.96, 0.0, 14.92], [4.44, 1.48, 14.92], [4.44, 1.48, 17.01], [5.92, 8.88, 17.01], [2.96, 0.0, 19.12], [4.44, 1.48, 19.09], [4.44, 1.49, 21.24], [2.97, 8.87, 21.19], [2.95, 0.0, 23.34], [4.45, 1.46, 23.34], [2.96, 2.96, 6.54], [4.44, 4.44, 6.53], [4.44, 4.44, 8.63], [2.96, 2.96, 8.65], [5.92, 5.92, 10.73], [4.44, 4.44, 10.74], [4.44, 4.44, 12.83], [2.96, 5.92, 12.83], [2.96, 2.96, 14.92], [4.44, 4.44, 14.92], [4.44, 4.44, 17.01], [5.92, 2.96, 17.01], [2.96, 2.96, 19.12], [4.44, 4.44, 19.09], [4.44, 4.43, 21.24], [2.96, 2.96, 21.21], [2.95, 2.96, 23.45], [4.45, 4.45, 23.34], [2.96, 5.92, 6.54], [4.44, 7.4, 6.53], [4.44, 7.4, 8.63], [2.96, 5.92, 8.65], [5.92, 8.88, 10.73], [4.44, 7.4, 10.74], [4.44, 7.4, 12.83], [2.96, 8.88, 12.83], [2.96, 5.92, 14.92], [4.44, 7.4, 14.92], [4.44, 7.4, 17.01], [5.92, 5.92, 17.01], [2.96, 5.91, 19.12], [4.44, 7.4, 19.09], [4.44, 7.4, 21.19], [2.97, 5.92, 21.2], [2.95, 5.92, 23.35], [4.44, 7.4, 23.27], [5.92, 8.88, 6.54], [7.4, 1.48, 6.53], [7.4, 1.48, 8.63], [5.92, 8.88, 8.65], [8.88, 2.96, 10.73], [7.4, 1.48, 10.74], [7.4, 1.48, 12.83], [5.92, 2.96, 12.83], [5.92, 0.0, 14.92], [7.4, 1.48, 14.92], [7.4, 1.48, 17.01], [8.88, 0.0, 17.01], [5.92, 0.0, 19.11], [7.4, 1.48, 19.09], [7.39, 1.48, 21.19], [5.91, 8.87, 21.17], [5.97, 0.01, 23.29], [7.4, 1.46, 23.25], [5.92, 2.96, 6.54], [7.4, 4.44, 6.53], [7.4, 4.44, 8.63], [5.92, 2.96, 8.65], [8.88, 5.92, 10.73], [7.4, 4.44, 10.74], [7.4, 4.44, 12.83], [5.92, 5.92, 12.83], [5.92, 2.96, 14.92], [7.4, 4.44, 14.92], [7.4, 4.44, 17.01], [8.88, 2.96, 17.01], [5.91, 2.96, 19.12], [7.4, 4.44, 19.09], [7.4, 4.43, 21.2], [5.91, 2.96, 21.19], [5.93, 2.96, 23.37], [7.4, 4.45, 23.25], [5.92, 5.92, 6.54], [7.4, 7.4, 6.53], [7.4, 7.4, 8.63], [5.92, 5.92, 8.65], [8.88, 8.88, 10.73], [7.4, 7.4, 10.74], [7.4, 7.4, 12.83], [5.92, 8.88, 12.83], [5.92, 5.92, 14.92], [7.4, 7.4, 14.92], [7.4, 7.4, 17.01], [8.88, 5.92, 17.01], [5.91, 5.91, 19.11], [7.4, 7.4, 19.08], [7.4, 7.4, 21.17], [5.91, 5.92, 21.18], [5.97, 5.91, 23.29], [7.43, 7.4, 23.19], [7.31, 5.14, 47.23], [0.67, 5.14, 46.01], [2.87, 3.1, 46.2], [5.07, 5.14, 46.01], [2.87, 7.18, 46.19], [5.09, 2.92, 44.47], [5.09, 7.36, 44.47], [2.87, 7.36, 42.9], [5.09, 5.14, 42.88], [7.31, 7.37, 42.9], [5.08, 0.7, 42.88], [7.3, 5.14, 41.3], [2.86, 5.14, 41.3], [0.65, 5.14, 39.69], [7.3, 7.36, 39.69], [5.08, 5.14, 39.69], [2.86, 7.36, 39.69], [5.08, 2.92, 38.09], [5.08, 7.36, 38.09], [7.3, 2.92, 36.49], [5.08, 5.14, 36.49], [7.3, 7.36, 36.49], [5.08, 0.7, 36.49], [7.3, 5.14, 34.89], [2.86, 5.14, 34.89], [0.65, 5.14, 33.28], [7.3, 7.36, 33.28], [5.08, 5.14, 33.28], [2.86, 7.36, 33.28], [5.08, 2.92, 31.68], [5.08, 7.36, 31.68], [7.3, 2.92, 30.05], [5.1, 5.15, 30.1], [7.31, 7.37, 30.06], [5.1, 0.7, 30.11], [7.29, 5.16, 28.47], [2.87, 5.15, 28.53], [5.08, 0.68, 26.95], [7.37, 7.36, 26.7], [5.08, 5.17, 26.94], [2.69, 7.36, 26.87], [4.98, 7.37, 25.54], [2.87, 0.7, 47.23], [5.11, 0.7, 46.01], [7.31, 7.54, 46.2], [0.63, 0.7, 46.01], [7.31, 2.74, 46.19], [0.65, 7.36, 44.47], [0.65, 2.92, 44.47], [7.31, 2.92, 42.9], [0.65, 0.7, 42.88], [2.87, 2.93, 42.9], [0.65, 5.14, 42.88], [2.86, 0.7, 41.3], [7.3, 0.7, 41.3], [5.08, 0.7, 39.69], [2.86, 2.92, 39.69], [0.65, 0.7, 39.69], [7.3, 2.92, 39.69], [0.65, 7.36, 38.09], [0.65, 2.92, 38.09], [2.86, 7.36, 36.49], [0.65, 0.7, 36.49], [2.86, 2.92, 36.49], [0.65, 5.14, 36.49], [2.86, 0.7, 34.89], [7.3, 0.7, 34.89], [5.08, 0.7, 33.28], [2.86, 2.92, 33.28], [0.65, 0.7, 33.28], [7.3, 2.92, 33.28], [0.65, 7.36, 31.68], [0.65, 2.92, 31.68], [2.87, 7.36, 30.1], [0.64, 0.71, 30.1], [2.87, 2.92, 30.09], [0.63, 5.14, 30.09], [2.88, 0.7, 28.54], [7.28, 0.69, 28.48], [0.65, 5.18, 27.01], [3.15, 2.93, 26.89], [0.65, 0.66, 27.02], [7.19, 2.93, 26.75], [0.78, 2.92, 25.84]], "relaxed_positions_A": [[8.87, 8.88, 6.54], [1.48, 1.48, 6.53], [1.48, 1.48, 8.63], [8.87, 8.88, 8.65], [2.96, 2.96, 10.73], [1.48, 1.48, 10.74], [1.48, 1.48, 12.83], [0.0, 2.96, 12.83], [0.0, 0.0, 14.92], [1.48, 1.48, 14.92], [1.48, 1.48, 17.01], [2.96, 0.0, 17.01], [0.0, 0.0, 19.11], [1.49, 1.48, 19.11], [1.48, 1.49, 21.22], [0.01, 0.01, 21.18], [8.87, 8.86, 23.26], [1.46, 1.46, 23.36], [8.87, 2.96, 6.54], [1.48, 4.44, 6.53], [1.48, 4.44, 8.63], [8.87, 2.96, 8.65], [2.96, 5.92, 10.73], [1.48, 4.44, 10.74], [1.48, 4.44, 12.83], [0.0, 5.92, 12.83], [0.0, 2.96, 14.92], [1.48, 4.44, 14.92], [1.48, 4.44, 17.01], [2.96, 2.96, 17.01], [0.0, 2.96, 19.11], [1.49, 4.44, 19.11], [1.48, 4.43, 21.22], [0.0, 2.96, 21.21], [8.82, 2.96, 23.29], [1.46, 4.46, 23.36], [8.87, 5.92, 6.54], [1.48, 7.4, 6.53], [1.48, 7.4, 8.63], [8.87, 5.92, 8.65], [2.96, 8.88, 10.73], [1.48, 7.4, 10.74], [1.48, 7.4, 12.83], [0.0, 8.88, 12.83], [0.0, 5.92, 14.92], [1.48, 7.4, 14.92], [1.48, 7.4, 17.01], [2.96, 5.92, 17.01], [0.0, 5.92, 19.11], [1.49, 7.4, 19.11], [1.49, 7.4, 21.21], [0.01, 5.91, 21.19], [8.87, 5.93, 23.27], [1.48, 7.4, 23.31], [2.96, 8.88, 6.54], [4.44, 1.48, 6.53], [4.44, 1.48, 8.63], [2.96, 8.88, 8.65], [5.92, 2.96, 10.73], [4.44, 1.48, 10.74], [4.44, 1.48, 12.83], [2.96, 2.96, 12.83], [2.96, 0.0, 14.92], [4.44, 1.48, 14.92], [4.44, 1.48, 17.01], [5.92, 8.88, 17.01], [2.96, 0.0, 19.11], [4.43, 1.48, 19.11], [4.43, 1.49, 21.24], [2.97, 8.88, 21.23], [2.94, 0.0, 23.34], [4.44, 1.46, 23.39], [2.96, 2.96, 6.54], [4.44, 4.44, 6.53], [4.44, 4.44, 8.63], [2.96, 2.96, 8.65], [5.92, 5.92, 10.73], [4.44, 4.44, 10.74], [4.44, 4.44, 12.83], [2.96, 5.92, 12.83], [2.96, 2.96, 14.92], [4.44, 4.44, 14.92], [4.44, 4.44, 17.01], [5.92, 2.96, 17.01], [2.96, 2.96, 19.12], [4.43, 4.44, 19.11], [4.43, 4.43, 21.24], [2.96, 2.96, 21.25], [2.95, 2.96, 23.42], [4.45, 4.46, 23.4], [2.96, 5.92, 6.54], [4.44, 7.4, 6.53], [4.44, 7.4, 8.63], [2.96, 5.92, 8.65], [5.92, 8.88, 10.73], [4.44, 7.4, 10.74], [4.44, 7.4, 12.83], [2.96, 8.88, 12.83], [2.96, 5.92, 14.92], [4.44, 7.4, 14.92], [4.44, 7.4, 17.01], [5.92, 5.92, 17.01], [2.96, 5.91, 19.11], [4.44, 7.4, 19.11], [4.44, 7.4, 21.19], [2.97, 5.92, 21.23], [2.94, 5.92, 23.34], [4.45, 7.4, 23.33], [5.92, 8.88, 6.54], [7.4, 1.48, 6.53], [7.4, 1.48, 8.63], [5.92, 8.88, 8.65], [8.88, 2.96, 10.73], [7.4, 1.48, 10.74], [7.4, 1.48, 12.83], [5.92, 2.96, 12.83], [5.92, 0.0, 14.92], [7.4, 1.48, 14.92], [7.4, 1.48, 17.01], [8.88, 0.0, 17.01], [5.91, 0.0, 19.11], [7.4, 1.48, 19.11], [7.39, 1.48, 21.2], [5.91, 8.88, 21.2], [5.97, 0.01, 23.28], [7.39, 1.46, 23.28], [5.92, 2.96, 6.54], [7.4, 4.44, 6.53], [7.4, 4.44, 8.63], [5.92, 2.96, 8.65], [8.88, 5.92, 10.73], [7.4, 4.44, 10.74], [7.4, 4.44, 12.83], [5.92, 5.92, 12.83], [5.92, 2.96, 14.92], [7.4, 4.44, 14.92], [7.4, 4.44, 17.01], [8.88, 2.96, 17.01], [5.91, 2.96, 19.11], [7.4, 4.44, 19.11], [7.39, 4.44, 21.2], [5.9, 2.96, 21.22], [5.92, 2.96, 23.36], [7.39, 4.45, 23.28], [5.92, 5.92, 6.54], [7.4, 7.4, 6.53], [7.4, 7.4, 8.63], [5.92, 5.92, 8.65], [8.88, 8.88, 10.73], [7.4, 7.4, 10.74], [7.4, 7.4, 12.83], [5.92, 8.88, 12.83], [5.92, 5.92, 14.92], [7.4, 7.4, 14.92], [7.4, 7.4, 17.01], [8.88, 5.92, 17.01], [5.91, 5.91, 19.11], [7.4, 7.4, 19.1], [7.4, 7.4, 21.18], [5.91, 5.92, 21.2], [5.97, 5.91, 23.28], [7.42, 7.4, 23.22], [7.31, 5.14, 47.26], [0.67, 5.15, 46.04], [2.87, 3.1, 46.22], [5.07, 5.15, 46.04], [2.87, 7.18, 46.22], [5.09, 2.93, 44.5], [5.09, 7.36, 44.5], [2.87, 7.36, 42.92], [5.09, 5.15, 42.9], [7.31, 7.37, 42.92], [5.08, 0.71, 42.9], [7.3, 5.14, 41.32], [2.87, 5.14, 41.32], [0.65, 5.14, 39.72], [7.3, 7.36, 39.72], [5.08, 5.14, 39.72], [2.87, 7.36, 39.72], [5.08, 2.93, 38.12], [5.08, 7.36, 38.12], [7.3, 2.93, 36.52], [5.08, 5.14, 36.52], [7.3, 7.36, 36.52], [5.08, 0.71, 36.52], [7.3, 5.14, 34.91], [2.87, 5.14, 34.91], [0.65, 5.14, 33.31], [7.3, 7.36, 33.31], [5.08, 5.14, 33.31], [2.87, 7.36, 33.31], [5.08, 2.93, 31.71], [5.08, 7.36, 31.71], [7.3, 2.93, 30.08], [5.09, 5.15, 30.13], [7.3, 7.36, 30.09], [5.09, 0.71, 30.13], [7.29, 5.15, 28.52], [2.87, 5.15, 28.58], [5.09, 0.69, 26.95], [7.36, 7.36, 26.76], [5.09, 5.16, 26.95], [2.67, 7.36, 26.92], [4.94, 7.37, 25.56], [2.87, 0.7, 47.26], [5.11, 0.71, 46.04], [7.31, 7.54, 46.22], [0.63, 0.71, 46.04], [7.31, 2.75, 46.22], [0.65, 7.37, 44.5], [0.65, 2.93, 44.5], [7.31, 2.92, 42.92], [0.65, 0.71, 42.9], [2.87, 2.93, 42.92], [0.65, 5.15, 42.9], [2.87, 0.71, 41.32], [7.3, 0.71, 41.32], [5.08, 0.71, 39.72], [2.87, 2.93, 39.72], [0.65, 0.71, 39.72], [7.3, 2.93, 39.72], [0.65, 7.36, 38.12], [0.65, 2.93, 38.12], [2.87, 7.36, 36.52], [0.65, 0.71, 36.52], [2.87, 2.93, 36.52], [0.65, 5.14, 36.52], [2.87, 0.71, 34.91], [7.3, 0.71, 34.91], [5.08, 0.71, 33.31], [2.87, 2.93, 33.31], [0.65, 0.71, 33.31], [7.3, 2.93, 33.31], [0.65, 7.36, 31.71], [0.65, 2.93, 31.71], [2.87, 7.36, 30.12], [0.64, 0.71, 30.13], [2.87, 2.93, 30.12], [0.64, 5.14, 30.13], [2.87, 0.7, 28.58], [7.29, 0.7, 28.53], [0.64, 5.19, 27.0], [3.13, 2.93, 26.93], [0.64, 0.66, 27.01], [7.2, 2.93, 26.78], [0.79, 2.92, 25.82]], "largest_force_eV_per_A": 0.034}, "notes_on_the_results": {"warnings": ["ScPtSb's bare levels, and so the dipole, are those of its partly filled plane, and may be far from a real surface's. So may the line-up, where the crystals hardly bond."]}, "run_times": ["structure search with the learned potential PET-MAD and D3 (246 atoms): 200 s on 16 vCPUs (Intel Xeon).", "r²SCAN+rVV10 potentials and edges of a bulk crystal in our DFT code, 2 runs (2 to 3 atoms): 5 to 6 s each on 16 vCPUs (AMD EPYC, Intel Xeon).", "HSE06 band edges of a bulk crystal in our DFT code, 2 runs (2 to 3 atoms): 4 to 10 s each on 16 vCPUs (AMD EPYC).", "r²SCAN+rVV10 relaxation of a slab in our DFT code, 3 runs (84 to 246 atoms): 68 to 1,212 s each on 16 vCPUs (AMD EPYC, Intel Xeon).", "r²SCAN+rVV10 single point of a slab in our DFT code (246 atoms): 1,151 s on 60 vCPUs (Intel Xeon).", "r²SCAN+rVV10 single point of a slab in our DFT code, 2 runs (84 to 162 atoms): 151 to 269 s each on 16 vCPUs (Intel Xeon)."]}